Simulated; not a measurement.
{"reaction": "PtH(CH3)(cod) + BH3 → PtH2(cod) + BH2CH3", "what": "Exchange of ligands in the gas: CH3 on Pt changes places with H on the B of BH3.", "abbreviations": {"cod": "1,5-cyclooctadiene, C8H12"}, "about": "One reaction of two uncharged molecules in the gas. The first is a precursor for atomic layer or chemical vapour deposition, a fragment of one or the product of its earlier exchanges, and the other a co-reactant, etchant, by-product or radical that it may meet. Such reactions run where doses overlap, and are only analogues of those on a surface. The reaction was listed by rule, so the same pair may react faster in another way, and its molecules may never have been made. Each is taken as a monomer, though some, such as BH3 and many of Al's, dimerise. Formulas show which atoms are joined, and no multiple bonds.", "method": {"program": "PySCF 2.15.1, in Gaussian basis sets with density fitting. Elements beyond Kr have scalar-relativistic core potentials, and lighter ones no relativity.", "search": "The learned potential OrbMol-v2 searched each molecule's shapes, conformers and spins. It sought the path from random guesses with the bonds half made, and by drawing the free molecules together, and followed each saddle down on both sides. Isomers of one complex are taken to interconvert freely.", "structures": "The lowest few forms of each molecule and the lowest path's saddles were relaxed in ωB97X-D3(BJ), in def2-TZVP with def2-SVP on C and H. So were that path's intermediates, and the reactants' complex and the deepest one where the potential binds them by over 34 kJ/mol, in one whole spin. That functional also gave the harmonic vibrations (by finite differences), the dipoles, the Mayer bond orders and the Hirshfeld charges, whose free atoms are spherical, spin-restricted Hartree–Fock ones.", "energies": "Single points on those structures in def2-TZVPD, with no counterpoise correction. ωB97M-V is the main method, and each molecule has the spin that is lowest in it. Open shells are unrestricted, and so is a singlet saddle, pair's complex or molecule with a partly filled d shell, where ωB97X-D3(BJ) finds that lower. Those states were tested for stability only in that functional, from which the others start. The d⁰ molecules of Cr, Ru and Os were tested too, unless a doubt says otherwise, but are taken as open shells only where all four functionals prefer that by 8 kJ/mol or more, since exact exchange favours it. Other singlet molecules are restricted and untested. r²SCAN has no exact exchange, and usually puts barriers too low. Spin–orbit coupling is left out, but for the levels of free O, OH and halogen atoms, which are from separate first-order PBE0 runs in our DFT code.", "thermal_terms": "Ideal gases at 1 bar, of rigid rotors with unscaled harmonic vibrations, each in one conformer. The entropy of modes under about 100 cm⁻¹ is damped by Grimme's formula. All the methods share these terms.", "rates": "Transition-state theory from the free reactants over each saddle, with Eckart's tunnelling. That is in series with their meeting, as hard spheres 5 Å across, and with the products' parting, by detailed balance with such a meeting (or for a single product, with its falling apart at kT/h). They're forward rates, in the limit of high pressure, with any complex in a steady state. An error of 10 kJ/mol changes one eightfold at 300 °C. The shared entropies' error can be tenfold too, and isn't in the spread."}, "known_errors": ["Against measurements on small molecules, ωB97M-V missed three of our five marks. Its reaction enthalpies are off by 7 kJ/mol on average (8%) in 27 cases with no transition metal, which passed, and by 20 (24%) in 14 with one, which missed. Its 16 rates of abstraction are off threefold on average, which passed. Its 12 other rates are off twentyfold, and their changes between like cases by 106%, which missed. The worst are its only two of transition metals: Ti(NMe2)4 with NH3 is ten million times too slow, for no known reason, and Fe(CO)4 with H2, which changes spin, 20,000 times too fast. Its 20 activation energies are off by 7 kJ/mol (42%), which missed. In that order CCSD(T), which lacks that Ti case, is off by 6%, 16%, elevenfold, eightfold and 21%. Four more cases have no calculated rate. Nearly all the rates are of silanes and germanes, and none is of Mo, W, Ru, Rh or Ir, nor of an exchange between centres, a silylation, an addition to an oxo or a transfer of O.", "In 47 random cases with a rate, most of them small, a separate search from other random starts gave one over ten times higher in 1 (2%), by 300,000 times, and over ten times lower in 2.", "DFT refines only the potential's lowest saddle for a stage, unless that fails. "], "molecules": {"PtH(CH3)(cod)": {"spin": "singlet", "reacting_bonds": ["Pt–C 2.06 Å, order 0.91"], "charges_e": ["Pt +0.27"], "dipole_D": 4.08, "symmetry_number": 1}, "BH3": {"spin": "singlet", "reacting_bonds": ["B–H 1.20 Å, order 0.98"], "charges_e": ["B +0.18"], "dipole_D": 0.0, "symmetry_number": 6}, "PtH2(cod)": {"spin": "singlet", "reacting_bonds": ["Pt–H 1.59 Å, order 0.91"], "charges_e": ["Pt +0.17"], "dipole_D": 4.55, "symmetry_number": 2}, "BH2CH3": {"spin": "singlet", "reacting_bonds": ["B–C 1.56 Å, order 1.16"], "charges_e": ["B +0.18"], "dipole_D": 0.71, "symmetry_number": 1}}, "reaction_enthalpy_at_298_K_kJ_mol": {"ωB97M-V": -58.1, "PW6B95-D3(BJ)": -57.4, "PBE0-D3(BJ)": -59.2, "r²SCAN-D4": -58.7, "range": "1.8 kJ/mol, 3% of their mean size", "signs": "agree"}, "of_which_zero_point_kJ_mol": 2.1, "reaction_entropy_at_298_K_J_mol_K": 19.0, "ωB97M-V_reaction_free_energy_at_1_bar_kJ_mol": {"100 °C": -65.4, "200 °C": -67.5, "300 °C": -69.6, "400 °C": -71.7}, "paths": [{"whole_spin": "singlet", "tries": 176, "path": "The lowest found. A lower one may exist.", "stages": [{"saddle_between": "the reactants' complex and the products' complex, by descents on the potential, whose saddle is like this one", "imaginary_mode_cm-1": "176i", "enthalpy_over_the_free_reactants_at_298_K_kJ_mol": {"ωB97M-V": -20.8, "PW6B95-D3(BJ)": -24.1, "PBE0-D3(BJ)": -28.8, "r²SCAN-D4": -27.2, "range": "8.0 kJ/mol, 32% of their mean size", "signs": "agree"}, "of_which_zero_point_kJ_mol": 11.9, "entropy_at_298_K_J_mol_K": -159.9, "parting": ["Pt–C 2.11 Å, order 0.77", "B–H 1.22 Å, order 0.87"], "forming": ["Pt–H 2.29 Å, order 0.05", "B–C 2.31 Å, order 0.28"], "other_bonds_between_the_two": ["Pt–B 2.51 Å, order 0.23"], "charge_on_the_first_reactants_atoms_e": 0.28, "structure_Å": "Pt 0.00 0.00 0.00; C -1.89 -0.73 0.59; H -2.40 0.19 0.25; H -2.43 -1.54 0.09; H -2.01 -0.83 1.67; C 2.05 0.60 -0.52; H 2.31 -0.02 -1.38; C 1.18 1.66 -0.75; H 0.85 1.82 -1.78; C 0.95 2.84 0.17; H 1.73 3.61 -0.02; H -0.01 3.30 -0.11; C 0.92 2.49 1.67; H 0.37 3.28 2.21; H 1.93 2.48 2.09; C 0.24 1.16 1.96; H -0.79 1.20 2.32; C 0.90 -0.05 2.08; H 0.36 -0.88 2.55; C 2.38 -0.27 1.88; H 2.53 -1.35 1.73; H 2.93 0.00 2.80; C 2.99 0.49 0.68; H 3.90 -0.04 0.36; H 3.32 1.50 0.97; H -0.43 -0.33 -1.48; B -0.41 -2.47 0.24; H 0.76 -2.15 0.10; H -0.94 -2.96 -0.71; H -0.71 -2.85 1.34"}], "lowest_complexes_found": [{"what": "the products' complex", "enthalpy_over_the_free_reactants_at_298_K_kJ_mol": {"ωB97M-V": -140.3, "PW6B95-D3(BJ)": -146.1, "PBE0-D3(BJ)": -161.2, "r²SCAN-D4": -154.4, "range": "20.9 kJ/mol, 14% of their mean size", "signs": "agree"}, "entropy_at_298_K_J_mol_K": -164.1, "parting": ["Pt–C 3.47 Å, order 0.00", "B–H 1.33 Å, order 0.56"], "forming": ["Pt–H 1.82 Å, order 0.36", "B–C 1.60 Å, order 1.17"], "other_bonds_between_the_two": ["Pt–B 2.25 Å, order 0.36", "Pt–H 1.82 Å, order 0.36"], "charge_on_the_first_reactants_atoms_e": 0.27}, {"what": "the reactants' complex", "enthalpy_over_the_free_reactants_at_298_K_kJ_mol": {"ωB97M-V": -109.0, "PW6B95-D3(BJ)": -118.9, "PBE0-D3(BJ)": -129.2, "r²SCAN-D4": -126.0, "range": "20.2 kJ/mol, 17% of their mean size", "signs": "agree"}, "entropy_at_298_K_J_mol_K": -162.7, "parting": ["Pt–C 2.05 Å, order 0.97", "B–H 1.30 Å, order 0.65"], "forming": ["Pt–H 1.87 Å, order 0.29", "B–C 3.04 Å, order 0.00"], "other_bonds_between_the_two": ["Pt–B 2.26 Å, order 0.29", "H–B 1.30 Å, order 0.62"], "charge_on_the_first_reactants_atoms_e": 0.37}]}], "rates": {"°C": [100, 200, 300, 400], "log10_rate_constant_cm3_per_molecule_and_s": {"ωB97M-V": [-11.8, -12.3, -12.5, -12.6], "PW6B95-D3(BJ)": [-11.4, -11.9, -12.2, -12.4], "PBE0-D3(BJ)": [-10.7, -11.4, -11.8, -12.0], "r²SCAN-D4": [-11.0, -11.6, -11.9, -12.2], "range": [1.1, 0.9, 0.7, 0.6]}, "ωB97M-V_log10_chance_per_collision": [-2.6, -3.1, -3.4, -3.6], "ωB97M-V_limited_at_300_°C_by": "a saddle", "ωB97M-V_tunnelling_factor_at_the_highest_saddle": [1.0, 1.0, 1.0, 1.0]}, "doubts": ["Some of these results are doubtful; see the notes after them."], "notes_on_the_results": {"doubts": ["Its highest saddle lies below the free reactants in electronic energy, where transition-state theory overstates the rate. No barrier was sought on the way into the complex before it."]}, "run_times": ["search over shapes, conformers and spins, with the learned potential OrbMol-v2 (26 atoms): 114 s on 16 vCPUs (Intel Xeon).", "ωB97X-D3(BJ) relaxations and vibrations, and single points in four functionals, in PySCF, 2 runs (23 to 26 atoms): 1,643 to 2,354 s each on 8 vCPUs (AMD EPYC).", "search over shapes, conformers and spins, with the learned potential OrbMol-v2, 3 runs (4 to 23 atoms): 12 to 60 s each on 4 vCPUs (AMD EPYC, Intel Xeon).", "ωB97X-D3(BJ) relaxations and vibrations, and single points in four functionals, in PySCF, 2 runs (4 to 7 atoms): 14 to 70 s each on 4 vCPUs (AMD EPYC, Intel Xeon).", "search for a reaction's path, with the learned potential OrbMol-v2, 2 runs (30 atoms): 1,584 to 1,841 s each on 16 vCPUs (AMD EPYC).", "ωB97X-D3(BJ) saddle search and vibrations, and single points in four functionals, in PySCF (30 atoms): 2,923 s on 8 vCPUs (AMD EPYC).", "ωB97X-D3(BJ) relaxation of a complex, its vibrations, and single points in four functionals, in PySCF, 2 runs (30 atoms): 4,007 to 4,069 s each on 8 vCPUs (AMD EPYC)."]}